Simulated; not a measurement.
{"material": "P6₃/mmc Ti(10-10) on I4₁22 CdAs₂(110)", "family": "metals on semiconductors and insulators", "design": {"substrate": "CdAs2", "film": "Ti", "fit": 1}, "method": "One abrupt interface between two stoichiometric slabs in vacuum, at 0 K, with the film strained to the substrate. Each crystal was relaxed beforehand in r²SCAN+rVV10 in VASP. The learned potential PET-MAD ranked its faces and endings, and with D3 chose the arrangement, and but for a ferromagnet set the film's thinning and inner displacements and each slab's far face, which DFT holds as they are. r²SCAN+rVV10 in our DFT code (PAW, 480 eV, dipole correction) relaxed up to 6 Å on each side of the interface, and the same atoms of each slab alone, for up to three pairs of endings. The values are those of the pair with the highest work of separation less what its two cuts cost in the potential. Band edges are those of the unstrained bulk crystals in HSE06, plus any spin–orbit shift from r²SCAN in VASP, lined up by the atoms' potentials in each slab's middle, and followed to the interface along any field there.", "check_against_measurements": {"summary": "The barriers were compared with published measurements on 249 pairs, whatever face was measured and with a pair's two barriers related by its measured gap, and were 0.45 eV off for electrons and 0.53 for holes (root mean square), with the largest misses on wide gaps. Their differences between two substrates under one metal beat predicting none, though for electrons only narrowly without the gaps of over 5 eV, but those between two metals on one substrate didn't: they were 0.44 eV off against 0.38, though 70% of those measured at 0.2 eV or more had the right sign. The works were compared with those of 62 pairs, mostly from liquid drops on ceramics or glass and then raised by 28% (the median by which the solid metals' calculated surface energies exceed their liquids' measured surface tensions), and were 0.76 J/m² too high on average, most of all on nitrides, SiC and diamond, and their differences were worse than predicting none (1.04 against 0.54 J/m²). The dipole is unchecked. Where two metals' barriers were calculated to differ by 0.65 eV or more, the measured difference was typically a third of that, so a ranking of metals is the calculation's, and may not hold in real contacts. The 25 electron barriers that were calculated at 0.6 eV or less, with 1.5 eV or more for holes, were 0.5 eV too low on average. About a fifth of the library was added after this comparison: most of its magnets, ordered alloys and semimetals, every crystal of over 24 atoms, and those with Pr, Nd or a noble gas. Eleven electron barriers with those metals, seven of them Cr's, were then 0.77 eV off, or 0.43 without Cr on BN, which was 2.2 eV too low. Three more were stopped unfinished.", "properties": {"electron barrier": {"bar": "missed, with an error in a change of substrate of 0.63 eV, against a bar of 0.40 and 1.31 for predicting no change", "least_change_taken_as_resolved": "0.65 eV"}, "hole barrier": {"bar": "missed, with an error in a change of substrate of 0.80 eV, against a bar of 0.40 and 1.71 for predicting no change", "least_change_taken_as_resolved": "0.8 eV"}}, "failed": {"a barrier's change between two metals on one substrate": "an error of 0.44 eV, against a bar of 0.40 and 0.38 for predicting no change", "work of separation": "an error in a change of 1.04 J/m², against a bar of 0.45 and 0.54 for predicting no change"}}, "warnings": ["Nothing tests whether the two crystals would react, or whether this interface could be grown. Other faces, endings or oxygen contents can give very different values."], "caution": "Some of these results are doubtful; see the notes after them.", "substrate": {"formula": "CdAs2", "space_group": "I4_122", "lattice_lengths_A": [7.997, 7.997, 4.701], "face": "(110)", "cells_in_the_ending": 2, "outer_planes_before_relaxing": "Cd, As₄ at 1.8 Å, Cd₂ at 2.8 Å", "hse06_gap_eV": 0.91, "spin_orbit_coupling_included": true, "bare_ionisation_energy_eV": 4.53, "bare_electron_affinity_eV": 3.62}, "film": {"formula": "Ti", "space_group": "P6_3/mmc", "lattice_lengths_A": [2.93, 2.93, 4.638], "face": "(10-10)", "cells_in_the_ending": 1, "outer_planes_before_relaxing": "Ti, Ti at 0.8 Å, Ti at 2.5 Å", "bare_work_function_eV": 3.9}, "fit": "4 cells of Ti(10-10) on 2 of CdAs₂(110), with [0001] along [001], in 53.2 Å² and 88 atoms; the film is strained by +1.4% and −3.5% in the plane and +1.7% along its normal", "values": {"electron_barrier_eV": 0.25, "hole_barrier_eV": 0.66, "work_of_separation_J_per_m2": 3.07, "shortest_distance_across_A": 2.46, "interface_dipole_eV": 0.03}, "standard_errors": {}, "definitions": {"electron_barrier_eV": "The substrate's conduction edge less the Fermi level.", "hole_barrier_eV": "The Fermi level less the substrate's valence edge.", "work_of_separation_J_per_m2": "The energy to part the interface into two relaxed slabs, with the film still strained.", "shortest_distance_across_A": "The shortest distance between an atom of the substrate and one of the film.", "interface_dipole_eV": "How far joining raises the film's levels against the substrate's, from where a common vacuum level puts them."}, "search": ["the learned potential PET-MAD, with D3's dispersion, relaxed 32 placings, and has a work of separation of 3.30 J/m² for this one", "CdAs₂(110) is made neutral by a partly filled outer plane, and ends, before relaxing and in 2 cells of its face, in Cd, As₄ at 1.8 Å, Cd₂ at 2.8 Å", "Ti ends, before relaxing and in one cell of its face, in Ti, Ti at 0.8 Å, Ti at 2.5 Å"], "other_endings": [], "bonding": "shortest distance across 2.46 Å (Ti–As, the film's atom first); contacts within 1.17 times their covalent radii and 0.7 Å of both atoms' shortest: Ti–As 33.9 per nm² at 2.46–3.11 Å, Ti–Cd 9.4 per nm² at 2.88–3.20 Å", "structure": {"cell_A": [[4.701, 0.0, 0.0], [0.0, 11.309, 0.0], [0.0, 0.0, 48.0]], "symbols": "Cd As As As As Cd Cd As As As As Cd Cd As As As As Cd Cd As As As As Cd Cd As As As As Cd Cd As As As As Cd Cd As As As As Cd Cd As As As As Cd Ti Ti Ti Ti Ti Ti Ti Ti Ti Ti Ti Ti Ti Ti Ti Ti Ti Ti Ti Ti Ti Ti Ti Ti Ti Ti Ti Ti Ti Ti Ti Ti Ti Ti Ti Ti Ti Ti Ti Ti", "substrate_atoms": 48, "positions_from_the_learned_potential_A": [[0.02, 11.26, 7.29], [1.86, 1.12, 8.76], [0.64, 4.64, 8.63], [4.06, 6.67, 8.63], [2.84, 10.19, 8.78], [3.63, 3.0, 9.81], [1.07, 8.3, 9.82], [1.73, 4.6, 10.8], [0.58, 1.07, 10.84], [4.13, 10.23, 10.85], [2.97, 6.7, 10.8], [2.35, 0.0, 12.58], [4.7, 5.65, 12.58], [4.11, 1.07, 14.34], [2.94, 4.58, 14.34], [1.76, 6.73, 14.34], [0.59, 10.24, 14.34], [1.18, 2.83, 15.41], [3.53, 8.48, 15.41], [4.11, 4.58, 16.48], [2.94, 1.07, 16.48], [1.76, 10.24, 16.48], [0.59, 6.73, 16.48], [4.7, 0.0, 18.24], [2.35, 5.65, 18.24], [1.76, 1.07, 19.99], [0.59, 4.58, 19.99], [4.11, 6.73, 19.99], [2.94, 10.24, 19.99], [3.53, 2.83, 21.06], [1.18, 8.48, 21.06], [1.76, 4.58, 22.14], [0.59, 1.07, 22.14], [4.11, 10.24, 22.14], [2.94, 6.73, 22.14], [2.19, 11.19, 23.91], [0.11, 5.89, 23.92], [4.02, 1.73, 24.87], [3.78, 4.09, 25.64], [1.87, 7.28, 25.38], [0.53, 11.21, 26.12], [2.01, 2.13, 26.65], [3.27, 9.41, 26.04], [0.5, 4.17, 27.69], [3.28, 1.47, 28.89], [3.02, 9.44, 28.76], [0.46, 7.66, 27.4], [2.93, 6.14, 27.58], [3.18, 1.42, 40.71], [0.83, 11.3, 39.78], [3.18, 0.01, 38.28], [0.82, 9.9, 37.31], [3.18, 1.43, 35.71], [0.83, 0.01, 34.75], [3.19, 0.03, 33.29], [0.82, 9.88, 32.24], [3.21, 2.34, 31.22], [0.86, 11.3, 28.89], [3.18, 4.24, 40.71], [0.83, 2.82, 39.78], [3.18, 2.84, 38.28], [0.82, 1.42, 37.31], [3.18, 4.25, 35.71], [0.83, 2.83, 34.75], [3.19, 2.87, 33.45], [0.86, 1.3, 32.21], [3.23, 4.45, 29.96], [0.88, 2.57, 29.55], [3.18, 7.07, 40.71], [0.83, 5.65, 39.78], [3.18, 5.66, 38.28], [0.82, 4.24, 37.31], [3.18, 7.08, 35.71], [0.83, 5.66, 34.75], [3.18, 5.61, 32.88], [0.85, 4.08, 31.85], [3.08, 7.36, 30.5], [0.7, 5.93, 29.44], [3.18, 9.9, 40.71], [0.83, 8.48, 39.78], [3.18, 8.49, 38.28], [0.82, 7.07, 37.31], [3.18, 9.91, 35.71], [0.83, 8.49, 34.75], [3.17, 8.48, 33.03], [0.79, 7.04, 32.09], [3.19, 10.83, 30.8], [0.73, 8.8, 29.67]], "relaxed_positions_A": [[0.02, 11.26, 7.29], [1.86, 1.12, 8.76], [0.64, 4.64, 8.63], [4.06, 6.67, 8.63], [2.84, 10.19, 8.78], [3.63, 3.0, 9.81], [1.07, 8.3, 9.82], [1.73, 4.6, 10.8], [0.58, 1.07, 10.84], [4.13, 10.23, 10.85], [2.97, 6.7, 10.8], [2.35, 0.0, 12.58], [4.7, 5.65, 12.58], [4.11, 1.07, 14.34], [2.94, 4.58, 14.34], [1.76, 6.73, 14.34], [0.59, 10.24, 14.34], [1.18, 2.83, 15.41], [3.53, 8.48, 15.41], [4.11, 4.58, 16.48], [2.94, 1.07, 16.48], [1.76, 10.24, 16.48], [0.59, 6.73, 16.48], [4.7, 0.0, 18.24], [2.35, 5.65, 18.24], [1.76, 1.07, 19.99], [0.59, 4.58, 19.99], [4.11, 6.73, 19.99], [2.94, 10.24, 19.99], [3.53, 2.83, 21.06], [1.18, 8.48, 21.06], [1.76, 4.58, 22.14], [0.59, 1.07, 22.14], [4.11, 10.24, 22.14], [2.94, 6.73, 22.14], [2.19, 11.22, 23.93], [0.09, 5.84, 23.91], [4.04, 1.74, 24.89], [3.69, 4.12, 25.69], [1.91, 7.18, 25.41], [0.48, 11.22, 26.19], [1.95, 2.17, 26.6], [3.27, 9.36, 25.93], [0.45, 4.23, 27.67], [3.27, 1.54, 28.84], [3.07, 9.51, 28.73], [0.47, 7.68, 27.37], [2.93, 6.18, 27.69], [3.17, 1.36, 40.77], [0.82, 11.24, 39.85], [3.17, -0.05, 38.34], [0.82, 9.84, 37.37], [3.18, 1.37, 35.77], [0.82, -0.05, 34.81], [3.17, -0.02, 33.33], [0.82, 9.85, 32.31], [3.19, 2.26, 31.19], [0.81, 11.41, 29.02], [3.17, 4.19, 40.77], [0.82, 2.76, 39.85], [3.17, 2.78, 38.34], [0.82, 1.36, 37.37], [3.18, 4.2, 35.77], [0.82, 2.77, 34.81], [3.15, 2.81, 33.46], [0.85, 1.22, 32.2], [3.23, 4.5, 30.1], [0.88, 2.65, 29.57], [3.17, 7.01, 40.77], [0.82, 5.59, 39.85], [3.17, 5.6, 38.34], [0.82, 4.19, 37.37], [3.18, 7.02, 35.77], [0.82, 5.6, 34.81], [3.2, 5.59, 32.99], [0.85, 4.07, 31.92], [3.11, 7.41, 30.56], [0.69, 5.97, 29.49], [3.17, 9.84, 40.77], [0.82, 8.42, 39.85], [3.17, 8.43, 38.34], [0.82, 7.01, 37.37], [3.18, 9.85, 35.77], [0.82, 8.43, 34.81], [3.17, 8.44, 33.14], [0.81, 7.04, 32.13], [3.19, 10.71, 30.88], [0.77, 8.78, 29.65]], "largest_force_eV_per_A": 0.074}, "notes_on_the_results": {"known_limit": "The crystals have begun to react or mix, which the values include, where atoms have lost at least half of their shortest bonds to their own crystal and are bonded to the other: 1 As of CdAs₂ (from As to Ti). Against measurements of liquid metals on crystals with a gap, this method's works of separation did worse than predicting no change. They are those of ideal, clean faces, and can be many times the measured ones, above all on diamond, SiC and nitrides. Our DFT code often warns that a k-mesh, which is shifted off Γ, lacks the crystal's symmetry. For 107 bulk crystals with that warning, the HSE06 gaps were within 0.1 eV of VASP's. Its effect on the slabs is untested.", "warnings": ["The slab of CdAs₂ carries a field, by which its levels are put 0.15 eV lower at the interface than in its middle. The values are less sure for that.", "Alone, the slab of CdAs₂ has states deep in its gap, as a face that isn't fully reconstructed does. Its bare levels, the dipole and the work may therefore be far from a real surface's.", "The interface has rearranged, moving an atom of Cd in CdAs₂ by 2.0 Å. The work includes that, and another search could end elsewhere."]}, "run_times": ["structure search with the learned potential PET-MAD and D3 (88 atoms): 205 s on 16 vCPUs (AMD EPYC).", "r²SCAN+rVV10 potentials and edges of a bulk crystal in our DFT code (6 atoms): 7 s on 16 vCPUs (AMD EPYC).", "HSE06 band edges of a bulk crystal in our DFT code (6 atoms): 24 s on 16 vCPUs (AMD EPYC).", "r²SCAN+rVV10 relaxation of a slab in our DFT code, 3 runs (40 to 88 atoms): 42 to 514 s each on 16 vCPUs (AMD EPYC, Intel Xeon).", "r²SCAN+rVV10 single point of a slab in our DFT code, 3 runs (40 to 88 atoms): 31 to 424 s each on 16 vCPUs (AMD EPYC, Intel Xeon)."]}